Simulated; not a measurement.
{"formula": "Pu7O12", "space_group": "R-3", "property": "Bader charges", "method": {"name": "r²SCAN+U (U = 1 eV on Pu), with Bader's analysis of the density", "program": "our DFT code", "known_error": "In our tests on over 100 crystals, our DFT code's and VASP's mean charges of an element differed by 0.01 e in the median, and by about 0.3 e at most, in perchlorates, where our DFT code's match a calculation with all the electrons."}, "notes": ["Sites are numbered by element in the order of the structure's list, and are given only where an element's atoms differ by 0.05 e or more.", "A Bader charge is not an oxidation state: in a salt it's usually smaller, and in an alloy it also counts how the atoms share the space.", "Our own script averages the atoms' charges, and gives any maximum of the density on a bond between two like atoms of a non-metal or metalloid to those atoms.", "Electrons between the atoms, as in an electride, count as an atom's unless the density has a maximum there.", "The values leave out spin–orbit coupling.", "The remaining notes are on the crystal's structure and ground state.", "r²SCAN+U can choose the wrong magnetic order, or give one to a crystal that really has none."], "caution": "The crystal's structure or ground state is in some doubt; see the notes after the results.", "values": {"mean_charges_e": {"Pu": 2.27, "O": -1.32}, "charges_of_unlike_sites_e": {"Pu1": 2.36, "Pu2": 2.25}, "mean_basin_volumes_Å3": {"Pu": 17.6, "O": 13.8}}, "structure": {"cell": {"a": 10.243, "c": 9.539}, "sites": [["Pu", "3a", 0, 0, 0], ["Pu", "18f", 0.0472, 0.2545, 0.6539], ["O", "18f", 0.0367, 0.2242, 0.4011], ["O", "18f", 0.041, 0.2143, 0.8956]], "relaxed_in": "r²SCAN+U (U = 1 eV on Pu)", "starting_structure": "a guess, made by putting other elements into another crystal's structure, and relaxing or resizing it with learned potentials"}, "ground_state": {"method": "r²SCAN+U", "program": "our DFT code", "energy_above_hull_meV_per_atom": 3, "magnetic_order": "ferromagnetic"}, "notes_on_the_results": {"notes": ["The remaining notes are on the crystal's structure and ground state.", "The ground state's moments on plutonium are the spins alone, without the orbital moments that spin–orbit coupling brings. The real moments on plutonium, and their order, may be quite different, or they may vanish.", "An order of the f orbitals shifts atoms by up to 0.02 Å, which is averaged out in the structure that is given.", "The crystal comes out as a metal with its U, which suits insulators: a U favours moments, and an order of charges or orbitals that would open a gap can be missed."]}, "run_times": {"this_property": ["Our DFT code, r²SCAN+U relaxation, out of memory, 2 runs (76 atoms, 48 k-points, spin-polarised): 13 s and 2.3 h (1 step) on 32 vCPUs (Intel Xeon).", "Our DFT code, r²SCAN+U single point with Bader charges (19 atoms, 8×8×8 k-mesh, spin-polarised): 11 min on 16 vCPUs (Intel Xeon).", "Together these used 78 vCPU-hours."]}}